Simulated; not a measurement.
{"material": "P6₃/mmc Tc(10-11) on I-42m Cu₂CdSnS₄(103)", "family": "metals on semiconductors and insulators", "design": {"substrate": "Cu2CdSnS4", "film": "Tc", "fit": 1}, "method": "One abrupt interface between two stoichiometric slabs in vacuum, at 0 K, with the film strained to the substrate. Indices are on the axes of each space group's standard setting. Each crystal was relaxed beforehand in r²SCAN+rVV10 in VASP. The learned potential PET-MAD ranked its faces and endings, and with D3 chose the arrangement, and but for magnetic metals and some other magnets set the film's thinning and inner displacements and each slab's far face, which DFT holds as they are. r²SCAN+rVV10 in our DFT code (PAW, 480 eV, dipole correction) relaxed up to 6 Å on each side of the interface, and the same atoms of each slab alone, for up to three pairs of endings. The values are those of the pair with the highest work of separation less the cost of its two cuts, which is the potential's less what the bare slabs gain in DFT. Band edges are those of the unstrained bulk crystals in HSE06, plus any spin–orbit shift from r²SCAN in VASP, lined up by the atoms' potentials in each slab's middle, and followed to the interface along any field there.", "check_against_measurements": {"summary": "The barriers were compared with published measurements on 249 pairs, whatever face was measured and with a pair's two barriers related by its measured gap, and were 0.45 eV off for electrons and 0.53 for holes (root mean square), with the largest misses on wide gaps. Their differences between two substrates under one metal beat predicting none, though for electrons only narrowly without the gaps of over 5 eV, but those between two metals on one substrate didn't: they were 0.44 eV off against 0.38, though 70% of those measured at 0.2 eV or more had the right sign. The works were compared with those of 62 pairs, mostly from liquid drops on ceramics or glass and then raised by 28% (the median by which the solid metals' calculated surface energies exceed their liquids' measured surface tensions), and were 0.76 J/m² too high on average, most of all on nitrides, SiC and diamond, and their differences were worse than predicting none (1.04 against 0.54 J/m²). The dipole is unchecked. Where two metals' barriers were calculated to differ by 0.65 eV or more, the measured difference was typically a third of that, so a ranking of metals is the calculation's, and may not hold in real contacts. The 25 electron barriers that were calculated at 0.6 eV or less, with 1.5 eV or more for holes, were 0.5 eV too low on average. About a fifth of the library was added after this comparison: most of its magnets, ordered alloys and semimetals, every crystal of over 24 atoms, and those with Pr, Nd or a noble gas. Eleven electron barriers with those metals, seven of them Cr's, were then 0.77 eV off, or 0.43 without Cr on BN, which was 2.2 eV too low. Three more were stopped unfinished.", "properties": {"electron barrier": {"bar": "missed, with an error in a change of substrate of 0.63 eV, against a bar of 0.40 and 1.31 for predicting no change", "least_change_taken_as_resolved": "0.65 eV"}, "hole barrier": {"bar": "missed, with an error in a change of substrate of 0.80 eV, against a bar of 0.40 and 1.71 for predicting no change", "least_change_taken_as_resolved": "0.8 eV"}}, "failed": {"a barrier's change between two metals on one substrate": "an error of 0.44 eV, against a bar of 0.40 and 0.38 for predicting no change", "work of separation": "an error in a change of 1.04 J/m², against a bar of 0.45 and 0.54 for predicting no change"}}, "known_limit": "Against measurements of liquid metals on crystals with a gap, this method's works of separation did worse than predicting no change. They are those of ideal, clean faces, and can be many times the measured ones, above all on diamond, SiC and nitrides. Our DFT code often warns that a k-mesh, which is shifted off Γ, lacks the crystal's symmetry. For 107 bulk crystals with that warning, the HSE06 gaps were within 0.1 eV of VASP's. Its effect on the slabs is untested.", "warnings": ["Nothing tests how far the two crystals would react in time, or whether this interface could be grown. Other faces, endings or oxygen contents can give very different values."], "caution": "Some of these results are doubtful; see the notes after them.", "substrate": {"formula": "Cu2CdSnS4", "space_group": "I-42m", "lattice_lengths_A": [5.559, 5.559, 10.857], "face": "(103)", "cells_in_the_ending": 1, "outer_planes_before_relaxing": "S, Sn at 0.5 Å, CuS at 1.2 Å, S at 1.6 Å", "on_the_relaxed_bare_face": "each element's outermost atom lies at a depth of 0.0 Å for S, 1.1 Å for Sn, 1.8 Å for Cu and 1.9 Å for Cd", "hse06_gap_eV": 1.07, "r2scan_rvv10_gap_without_spin_orbit_coupling_eV": 0.29, "spin_orbit_coupling_included": true, "bare_ionisation_energy_eV": 5.87, "bare_electron_affinity_eV": 4.8}, "film": {"formula": "Tc", "space_group": "P6_3/mmc", "lattice_lengths_A": [2.733, 2.733, 4.377], "face": "(10-11)", "cells_in_the_ending": 1, "outer_planes_before_relaxing": "Tc, Tc at 0.3 Å, Tc at 2.1 Å, Tc at 2.4 Å", "note": "The lattice lengths are the unstrained crystal's, and the bare levels the strained film's.", "bare_work_function_eV": 4.86}, "fit": "4 cells of Tc(10-11) on 1 of Cu₂CdSnS₄(103), with [1-210] along [010], in 55.3 Å² and 112 atoms; the film is strained by +1.7% and +0.0% in the plane and −0.7% along its normal", "values": {"electron_barrier_eV": 0.52, "hole_barrier_eV": 0.55, "work_of_separation_J_per_m2": 3.29, "shortest_distance_across_A": 2.3, "interface_dipole_eV": -0.46}, "standard_errors": {"electron_barrier_eV": 0.2, "hole_barrier_eV": 0.2, "interface_dipole_eV": 0.2}, "definitions": {"electron_barrier_eV": "The substrate's conduction edge less the Fermi level.", "hole_barrier_eV": "The Fermi level less the substrate's valence edge.", "work_of_separation_J_per_m2": "The energy to part the interface into two relaxed slabs, with the film still strained.", "shortest_distance_across_A": "The shortest distance between an atom of the substrate and one of the film.", "interface_dipole_eV": "How far joining raises the film's levels against the substrate's, from where a common vacuum level puts them.", "standard_errors": "Rough allowances for tied endings, a field in a slab, charge in r²SCAN's bands or a semimetal's gap on the k-mesh. They aren't statistical, and leave out the method's own error."}, "search": ["the learned potential PET-MAD, with D3's dispersion, relaxed 32 placings of 2 pairs of endings, and has a work of separation of 3.34 J/m² for this one", "Cu₂CdSnS₄ ends, before relaxing and in one cell of its face, in S, Sn at 0.5 Å, CuS at 1.2 Å, S at 1.6 Å", "Tc ends, before relaxing and in one cell of its face, in Tc, Tc at 0.3 Å, Tc at 2.1 Å, Tc at 2.4 Å"], "other_endings": ["in the same DFT with Cu₂CdSnS₄ ending in CuS, Cd at 0.8 Å, CuS at 1.4 Å, S at 1.7 Å, which ranks 0.43 J/m² behind: electron barrier 0.14 eV, hole barrier 0.93 eV, dipole +0.08 eV and work of separation 2.87 J/m², with a bare ionisation energy of 5.71 eV for Cu₂CdSnS₄ and Tc–S nearest across (its joined cell's furthest atom, of Cd, moved 1.66 Å; less sure, for charge in r²SCAN's own bands and a rearranged joined cell)"], "bonding": "shortest distance across 2.30 Å (Tc–S, the film's atom first); contacts within 1.17 times their covalent radii and 0.7 Å of both atoms' shortest: Tc–S 18.1 per nm² at 2.30–2.47 Å, Tc–Cu 5.4 per nm² at 2.69–2.71 Å, Tc–Sn 7.2 per nm² at 2.71–2.75 Å", "structure": {"cell_A": [[5.559, 0.0, 0.0], [-2.779, 9.95, 0.0], [0.0, 0.0, 50.4]], "symbols": "Cu S Cd S Cu S Sn S Cu S Cd S Cu S Sn S Cu S Cd S Cu S Sn S Cu S Cd S Cu S Sn S Cu S Cd S Cu S Sn S Cu S Cd S Cu S Sn S Cu S Cd S Cu S Sn S Cu S Cd S Cu S Sn S Tc Tc Tc Tc Tc Tc Tc Tc Tc Tc Tc Tc Tc Tc Tc Tc Tc Tc Tc Tc Tc Tc Tc Tc Tc Tc Tc Tc Tc Tc Tc Tc Tc Tc Tc Tc Tc Tc Tc Tc Tc Tc Tc Tc Tc Tc Tc Tc", "substrate_atoms": 64, "positions_from_the_learned_potential_A": [[-0.04, 5.87, 8.15], [1.44, 4.51, 7.46], [0.38, 2.36, 8.43], [1.76, 0.43, 8.03], [-2.44, 9.23, 9.16], [-1.64, 7.0, 8.99], [2.78, 4.88, 9.46], [4.05, 2.87, 10.01], [2.57, 1.01, 10.06], [1.38, 9.27, 10.52], [0.02, 7.17, 10.97], [1.42, 5.13, 11.48], [-0.03, 3.35, 11.7], [1.35, 1.52, 11.96], [2.78, 9.52, 12.49], [-1.44, 7.56, 13.03], [2.78, 5.71, 13.25], [4.22, 3.93, 13.51], [2.78, 1.9, 14.0], [1.44, 9.81, 14.49], [-0.0, 8.04, 14.76], [1.34, 6.18, 14.98], [-0.0, 4.23, 15.52], [1.34, 2.27, 16.06], [-0.0, 0.42, 16.28], [-1.34, 8.59, 16.55], [2.78, 6.56, 17.04], [4.22, 4.52, 17.53], [2.78, 2.74, 17.8], [4.12, 0.89, 18.01], [-0.0, 8.88, 18.55], [1.34, 6.93, 19.09], [-0.0, 5.07, 19.31], [1.44, 3.3, 19.58], [-0.0, 1.26, 20.07], [-1.34, 9.18, 20.56], [2.78, 7.4, 20.83], [-1.44, 5.55, 21.04], [2.78, 3.59, 21.59], [4.12, 1.64, 22.13], [-0.0, 9.73, 22.34], [1.44, 7.96, 22.61], [-0.0, 5.92, 23.1], [1.44, 3.89, 23.59], [-0.0, 2.11, 23.86], [1.34, 0.26, 24.08], [2.78, 8.25, 24.62], [-1.44, 6.3, 25.16], [2.78, 4.44, 25.38], [4.28, 2.71, 25.63], [2.75, 0.8, 26.14], [1.32, 8.63, 26.55], [0.08, 6.72, 26.9], [1.34, 4.85, 27.09], [-0.37, 3.21, 27.9], [1.27, 1.23, 28.17], [-2.51, 9.22, 27.86], [-1.5, 7.27, 28.46], [3.0, 4.99, 28.98], [3.13, 3.32, 31.09], [1.71, 0.81, 30.32], [4.64, 0.6, 30.68], [-1.04, 8.07, 30.7], [0.57, 5.56, 30.72], [4.62, 1.33, 42.94], [-2.32, 9.07, 42.68], [1.85, 7.53, 40.98], [4.63, 0.24, 40.67], [-2.32, 8.65, 38.9], [0.46, 1.38, 38.53], [1.84, 9.77, 36.84], [3.25, 7.48, 36.47], [0.44, 0.95, 34.77], [1.8, 8.6, 34.38], [3.23, 7.0, 32.87], [-2.36, 9.77, 32.43], [1.84, 1.33, 42.94], [0.46, 9.07, 42.68], [-0.93, 7.53, 40.98], [1.85, 0.24, 40.67], [0.46, 8.65, 38.9], [3.24, 1.38, 38.53], [-0.92, 9.79, 36.85], [0.45, 7.48, 36.5], [3.25, 0.96, 34.64], [-0.93, 8.6, 34.43], [0.48, 6.97, 32.69], [0.44, 9.72, 32.31], [0.45, 6.31, 42.94], [1.85, 4.09, 42.68], [0.46, 2.55, 40.98], [0.46, 5.22, 40.67], [1.85, 3.67, 38.9], [1.85, 6.35, 38.53], [0.45, 4.77, 36.85], [1.85, 2.49, 36.46], [1.83, 5.9, 34.84], [0.44, 3.61, 34.32], [1.86, 2.05, 32.74], [1.89, 4.79, 32.48], [3.23, 6.31, 42.94], [-0.93, 4.09, 42.68], [3.24, 2.55, 40.98], [3.24, 5.22, 40.67], [-0.93, 3.67, 38.9], [-0.93, 6.35, 38.53], [3.25, 4.8, 36.88], [4.62, 2.48, 36.48], [-0.89, 5.92, 34.73], [3.26, 3.63, 34.47], [4.58, 2.05, 32.59], [-0.94, 4.77, 32.37]], "relaxed_positions_A": [[-0.04, 5.87, 8.15], [1.44, 4.51, 7.46], [0.38, 2.36, 8.43], [1.76, 0.43, 8.03], [-2.44, 9.23, 9.16], [-1.64, 7.0, 8.99], [2.78, 4.88, 9.46], [4.05, 2.87, 10.01], [2.57, 1.01, 10.06], [1.38, 9.27, 10.52], [0.02, 7.17, 10.97], [1.42, 5.13, 11.48], [-0.03, 3.35, 11.7], [1.35, 1.52, 11.96], [2.78, 9.52, 12.49], [-1.44, 7.56, 13.03], [2.78, 5.71, 13.25], [4.22, 3.93, 13.51], [2.78, 1.9, 14.0], [1.44, 9.81, 14.49], [0.0, 8.04, 14.76], [1.34, 6.18, 14.98], [0.0, 4.23, 15.52], [1.34, 2.27, 16.06], [0.0, 0.42, 16.28], [-1.34, 8.59, 16.55], [2.78, 6.56, 17.04], [4.22, 4.52, 17.53], [2.78, 2.74, 17.8], [4.12, 0.89, 18.01], [0.0, 8.88, 18.55], [1.34, 6.93, 19.09], [0.0, 5.07, 19.31], [1.44, 3.3, 19.58], [0.0, 1.26, 20.07], [-1.34, 9.18, 20.56], [2.78, 7.4, 20.83], [-1.44, 5.55, 21.04], [2.78, 3.59, 21.59], [4.12, 1.64, 22.13], [0.0, 9.73, 22.34], [1.44, 7.96, 22.61], [0.0, 5.92, 23.1], [1.44, 3.89, 23.59], [0.0, 2.11, 23.86], [1.34, 0.26, 24.08], [2.78, 8.25, 24.62], [-1.44, 6.3, 25.16], [2.78, 4.44, 25.38], [4.28, 2.71, 25.64], [2.73, 0.83, 26.13], [1.31, 8.64, 26.54], [0.07, 6.73, 26.87], [1.37, 4.89, 27.12], [-0.34, 3.23, 27.9], [1.26, 1.22, 28.19], [-2.54, 9.22, 27.86], [-1.48, 7.32, 28.49], [3.04, 5.0, 29.02], [3.11, 3.23, 31.13], [1.83, 0.88, 30.32], [4.56, 0.54, 30.7], [-1.03, 8.08, 30.73], [0.51, 5.55, 30.72], [4.59, 1.28, 42.94], [-2.35, 9.01, 42.67], [1.82, 7.47, 40.97], [4.6, 0.19, 40.67], [-2.35, 8.59, 38.9], [0.43, 1.32, 38.52], [1.82, 9.69, 36.82], [3.21, 7.45, 36.5], [0.42, 0.87, 34.76], [1.79, 8.57, 34.37], [3.23, 6.96, 32.83], [-2.31, 9.81, 32.41], [1.81, 1.28, 42.94], [0.43, 9.01, 42.67], [-0.96, 7.47, 40.97], [1.82, 0.19, 40.67], [0.43, 8.59, 38.9], [3.21, 1.32, 38.52], [-0.96, 9.71, 36.83], [0.43, 7.46, 36.51], [3.23, 0.89, 34.67], [-0.99, 8.54, 34.44], [0.44, 6.92, 32.74], [0.39, 9.73, 32.37], [0.42, 6.25, 42.94], [1.82, 4.04, 42.67], [0.43, 2.5, 40.97], [0.43, 5.16, 40.67], [1.82, 3.62, 38.9], [1.82, 6.3, 38.52], [0.43, 4.7, 36.83], [1.82, 2.46, 36.5], [1.81, 5.84, 34.81], [0.43, 3.61, 34.38], [1.85, 2.03, 32.77], [1.92, 4.82, 32.44], [3.2, 6.25, 42.94], [-0.96, 4.04, 42.67], [3.21, 2.5, 40.97], [3.21, 5.16, 40.67], [-0.96, 3.62, 38.9], [-0.96, 6.3, 38.52], [3.21, 4.71, 36.85], [4.6, 2.45, 36.5], [-0.93, 5.85, 34.74], [3.22, 3.58, 34.48], [4.58, 2.0, 32.64], [-0.99, 4.76, 32.39]], "largest_force_eV_per_A": 0.049}, "notes_on_the_results": {"warnings": ["The Fermi level has reached r²SCAN's own valence band, whose carriers hold it back, so the barriers are less sure. The edges are read just behind the relaxed atoms.", "The joined cell has rearranged, moving an atom of S in Cu₂CdSnS₄ by 1.8 Å, and another search could end elsewhere."]}, "run_times": ["structure search with the learned potential PET-MAD and D3 (112 atoms): 263 s on 16 vCPUs (AMD EPYC).", "r²SCAN+rVV10 potentials and edges of a bulk crystal in our DFT code (8 atoms): 5 s on 16 vCPUs (AMD EPYC).", "HSE06 band edges of a bulk crystal in our DFT code (8 atoms): 10 s on 16 vCPUs (AMD EPYC).", "r²SCAN+rVV10 relaxation of a slab in our DFT code, 5 runs (48 to 112 atoms): 76 to 938 s each on 16 vCPUs (AMD EPYC, Intel Xeon).", "r²SCAN+rVV10 single point of a slab in our DFT code, 5 runs (48 to 112 atoms): 78 to 554 s each on 16 vCPUs (AMD EPYC, Intel Xeon)."]}